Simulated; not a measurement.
{"formula": "CmPN3", "space_group": "P2_1", "property": "Bader charges", "method": {"name": "r²SCAN, with Bader's analysis of the density", "program": "our DFT code", "known_error": "In our tests on over 100 crystals, our DFT code's and VASP's mean charges of an element differed by 0.01 e in the median, and by about 0.3 e at most, in perchlorates, where our DFT code's match a calculation with all the electrons."}, "notes": ["Sites are numbered by element in the order of the structure's list, and are given only where an element's atoms differ by 0.05 e or more.", "A Bader charge is not an oxidation state: in a salt it's usually smaller, and in an alloy it also counts how the atoms share the space.", "Our own script averages the atoms' charges, and gives any maximum of the density on a bond between two like atoms of a non-metal or metalloid to those atoms.", "Electrons between the atoms, as in an electride, count as an atom's unless the density has a maximum there.", "The values leave out spin–orbit coupling.", "The remaining notes are on the crystal's structure and ground state.", "Nearly all the compounds of Cm from which the hull is built are copies of like elements' compounds, so a missing competing phase is likelier than usual.", "r²SCAN can choose the wrong magnetic order in a metal."], "caution": "The crystal's structure or ground state is in some doubt; see the notes after the results.", "structure": {"cell": {"a": 5.095, "b": 4.36, "c": 6.384, "beta": 111.2}, "sites": [["Cm", "2a", 0.1456, 0, 0.3201], ["P", "2a", 0.4028, 0.9457, 0.8441], ["N", "2a", 0.0846, 0.0537, 0.6962], ["N", "2a", 0.3574, 0.7082, 0.0316], ["N", "2a", 0.4856, 0.7825, 0.651]], "relaxed_in": "r²SCAN", "starting_structure": "a guess, made by putting other elements into another crystal's structure, with its cell estimated from like compounds, by learned potentials and a fit to DFT's volumes"}, "values": {"mean_charges_e": {"Cm": 2.09, "P": 3.56, "N": -1.88}, "charges_of_unlike_sites_e": {"N1": -1.78, "N2": -2.14, "N3": -1.72}, "mean_basin_volumes_Å3": {"Cm": 17.8, "P": 3.6, "N": 14.9}}, "ground_state": {"method": "r²SCAN", "program": "our DFT code", "energy_above_hull_meV_per_atom": 116, "magnetic_order": "ferromagnetic"}, "notes_on_the_results": {"notes": ["The remaining notes are on the crystal's structure and ground state.", "The crystal's relaxation began in space group C222_1 with 10 atoms in the primitive cell, and didn't keep that symmetry.", "Another structure of this formula, one built by analogy with a form of SmPN₃, in space group C2/c, lies 62 meV per atom below the crystal.", "The ground state's bands, in r²SCAN, touch or overlap only slightly, and that functional can close a real gap."]}, "run_times": {"this_property": ["Our DFT code, r²SCAN single point with Bader charges (40 atoms, 160 k-points, spin-polarised): 7.2 min on 16 vCPUs (Intel Xeon)."]}}